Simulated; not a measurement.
{"capacitor": "A film of wurtzite Al₀.₆₇Sc₀.₃₃N (0001), 8 cation planes thick, at the polar bulk's lattice, between Ta-ended TaN(111) electrodes", "model": "It's a periodic stack at 0 K, which starts as one domain with abrupt, coherent interfaces, though the search may move their outermost anions. One slab of the electrode joins the film's top to the next image's bottom, which shorts the capacitor. The cell's area is 27.6 Å², each plane has 3 of the film's cations, and the electrodes are strained onto it. The alloy is one ordered arrangement, with the same composition in every layer, and its rarer cations in zigzag chains of neighbours across the film, so its gap can differ from a random alloy's. Unless a change is named, the film starts stoichiometric, in whole bilayers. Polarisation is counted from the flat, layered form's, so it points to the metal-polar face.", "method": "Plane-wave PAW DFT in VASP 6.6.1 at 520 eV, with 6 irreducible k-points, Gaussian smearing of 0.15 eV and no spin. For each face the learned potential PET-MAD proposed structures, from a basin-hopping search of the registry and the outermost atoms' places, at one orientation of the electrode. Where it found several low ones, they were ranked by three DFT steps each, in a film of 6 cation planes whose middle was held as in the bulk. The whole stack's atoms and its third cell vector were then relaxed in r²SCAN+rVV10, with PET-MAD proposing the steps. Every other method is a single point on that structure. A barrier is the distance from the Fermi level to the film's band edge, extrapolated to its outermost cations along the straight line of the electrostatic potential at its middle's atoms, whose slope is the field. In a polar (001) fluorite that line is fitted with a tail from each face, which falls to 31% a plane, so its field is the one that the middle would have without the faces' distortions. r²SCAN+rVV10's edges are those of a crystal that repeats the film's middle, on a Γ-centred mesh and without spin–orbit coupling. Each other method's edges are those, moved by its difference from r²SCAN+rVV10 in the bulk. r²SCAN+rVV10, PBEsol, LDA and RPBE, whose gaps are too small, are each self-consistent in the whole stack, as is TASK, whose gap is wider. The values with HSE06's edges keep r²SCAN+rVV10's potential and Fermi level in the stack. Here HSE06 is also self-consistent in the whole stack, electrode included, on a coarser mesh of 2 irreducible k-points. Its difference from r²SCAN+rVV10 on that mesh is added to r²SCAN+rVV10's values on the usual one. A hybrid isn't reliable in metals, so neither HSE06 value is a reference for the other. As a second code, Quantum ESPRESSO 7.5 repeats PBEsol on the same structure and k-points, with PseudoDojo's norm-conserving pseudopotentials at 84 Ry.", "known_errors": "These ideal interfaces miss our marks against measured ones, which are rough, oxidised and full of defects. Our 52 barriers with HSE06's edges are a mean of 0.6 eV (28%) off, counting three that we couldn't calculate as wholly wrong, and their changes between electrodes 0.47 eV (94%), with 71% of signs right. In GaN the Fermi level always came out too near the valence band, by up to 1.2 eV. In our own tests, HSE06 in the whole stack differed from its edges alone by a mean of 0.15 eV, and by up to 0.7 (25%). An electrode twice as thick moved two stacks' barriers by up to 0.07 eV (3%), and Quantum ESPRESSO matched VASP's PBEsol barriers to a mean of 0.01 eV (under 1%). Faces of nearly the same energy can have very different barriers, and the search can miss a lower one. Between HfO₂, Hf₀.₅Zr₀.₅O₂ and ZrO₂ on one electrode, beyond the usual shift between those films, 30% of the barriers differed by over 0.25 eV (14% of their mean), and the worst by 2.5 eV, which can reverse the change on switching. So such a difference may come from the face that was found, and not from the film or electrode.", "doubts": ["The electrode is strained by up to 5.4%.", "Some of these results are doubtful; see the notes after them."], "the_film's_bulk": {"lattice": "stress-free", "atoms_in_its_cell": 12, "that_cell's_r²SCAN+rVV10_edges_A": [5.636, 5.657, 4.96], "angles_deg": [90.0, 90.0, 119.9], "gaps_eV": {"r²SCAN+rVV10": 3.28, "PBEsol": 2.8, "LDA": 2.75, "RPBE": 2.94, "TASK": 3.93, "HSE06": 4.2}, "the_polar_phase's_r²SCAN+rVV10_polarisation_across_the_film_uC_per_cm2": 106.3, "its_PBEsol_optical_permittivity": 5.7}, "the_electrodes": {"crystal": "rock-salt TaN", "face": "Ta-ended TaN(111)", "r²SCAN+rVV10_bulk_a_b_c_A": [4.387, 4.387, 4.387], "principal_strains_to_fit_the_film_percent": [5.4, 4.9], "atomic_planes": 7, "atoms_in_its_first_plane": {"Ta": 3}}, "outcome_polarised_upwards": "It stays polar, with 95% of the bulk's polarisation across its middle.", "notes_on_the_results": {"doubts": ["In this stack, in r²SCAN+rVV10 a band edge at a face is within 0.3 eV of the Fermi level or past it, so carriers may spill into the film and screen it more than they would with the true gap."]}, "run_times": ["search for an interface's structure with the learned potential PET-MAD, 2 runs (45 atoms): 162 to 236 s each on 32 vCPUs (AMD EPYC, Intel Xeon).", "first relaxation of a capacitor with the learned potential PET-MAD, 3 runs (57 to 69 atoms): 15 to 21 s each on 8 vCPUs (AMD EPYC, Intel Xeon).", "PBEsol single points of a capacitor, and of a crystal that repeats its film's middle, in Quantum ESPRESSO (69 atoms): 524 s on 32 vCPUs (Intel Xeon)."]}